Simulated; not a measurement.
{"series": "The wires of Ru2Si (space group Pnma) along [001]", "what_changes": "the diameter, and with it the cross-section's shape and any surplus element", "about": "These values are gathered from the members' own records, and the series may have further members that aren't given here. A pair of members is compared in the methods that have both. The methods disagree on it if two put it in opposite orders, each by more than any stated margin, and it's otherwise too close to tell if one is within that margin. Signs are counted likewise. A percentage is null where the mean size is within the margin. Agreement between methods doesn't show that they're right.", "quantities": [{"quantity": "the ballistic conductance per area along [001], in 1/(fΩ m²)", "methods_and_checks": ["Plane-wave DFT in VASP, for perfect, free-standing cuts through the crystal, relaxed in r²SCAN in their shortest repeat, and scaled to each other method's lattice. Sizes are nominal. The ballistic conductance counts the open channels at 300 K, and isn't a resistivity. It hasn't been checked against measurements."], "members": [{"member": "0.45 nm, of Ru6Si3", "note": "An atom moved by 0.8 Å from the ideal cut, so this has partly rebuilt itself, and may no longer have the named faces or the crystal's packing. It has moments in r²SCAN, unlike the bulk in these runs. r²SCAN tends to overestimate a metal's moments, so they may be too large or spurious. In r²SCAN it has a gap, so only thermal carriers conduct, and their number is very unsure, as these functionals usually underestimate gaps. The work function is then counted from within that gap. In r²SCAN a start from larger moments didn't settle or gave no result.", "r²SCAN": 0.0405, "PBEsol": 0.586, "RPBE": 0.508}, {"member": "0.58 nm, of Ru10Si5", "note": "An atom moved by 0.8 Å from the ideal cut, so this has partly rebuilt itself, and may no longer have the named faces or the crystal's packing. It has moments in r²SCAN, unlike the bulk in these runs. r²SCAN tends to overestimate a metal's moments, so they may be too large or spurious. The methods differ by over half on the largest moment, which is part of their spread. In r²SCAN it has a gap, so only thermal carriers conduct, and their number is very unsure, as these functionals usually underestimate gaps. The work function is then counted from within that gap.", "r²SCAN": 0.0187, "PBEsol": 0.327, "RPBE": 0.294}], "agreement": {"margin": 0.02, "all methods": {"on_each_member's_sign": {"agree": 1, "disagree": 0, "too_close_to_tell": 1}, "on_each_pair's_order": {"agree": 1, "disagree": 0}}, "PBEsol against r²SCAN": {"on_each_member's_sign": {"agree": 1, "disagree": 0, "too_close_to_tell": 1}, "on_each_pair's_order": {"agree": 1, "disagree": 0}, "mean_difference": 0.427, "mean_absolute_difference_as_percent_of_the_mean_size": 1442.2, "mean_absolute_difference_in_changes_between_members_as_percent_of_their_mean_size": 1088.1}, "RPBE against r²SCAN": {"on_each_member's_sign": {"agree": 1, "disagree": 0, "too_close_to_tell": 1}, "on_each_pair's_order": {"agree": 1, "disagree": 0}, "mean_difference": 0.371, "mean_absolute_difference_as_percent_of_the_mean_size": 1254.7, "mean_absolute_difference_in_changes_between_members_as_percent_of_their_mean_size": 881.7}}}, {"quantity": "the excess energy over the bulk and any surplus element, for the nominal surface, in J/m²", "methods_and_checks": ["Plane-wave DFT in VASP, for perfect, free-standing cuts through the crystal, relaxed in r²SCAN in their shortest repeat, and scaled to each other method's lattice. Sizes are nominal. The ballistic conductance counts the open channels at 300 K, and isn't a resistivity. It hasn't been checked against measurements."], "members": [{"member": "0.45 nm, of Ru6Si3", "note": "An atom moved by 0.8 Å from the ideal cut, so this has partly rebuilt itself, and may no longer have the named faces or the crystal's packing. It has moments in r²SCAN, unlike the bulk in these runs. r²SCAN tends to overestimate a metal's moments, so they may be too large or spurious. In r²SCAN it has a gap, so only thermal carriers conduct, and their number is very unsure, as these functionals usually underestimate gaps. The work function is then counted from within that gap. In r²SCAN a start from larger moments didn't settle or gave no result.", "r²SCAN": 2.63, "PBEsol": 2.9, "RPBE": 2.24}, {"member": "0.58 nm, of Ru10Si5", "note": "An atom moved by 0.8 Å from the ideal cut, so this has partly rebuilt itself, and may no longer have the named faces or the crystal's packing. It has moments in r²SCAN, unlike the bulk in these runs. r²SCAN tends to overestimate a metal's moments, so they may be too large or spurious. The methods differ by over half on the largest moment, which is part of their spread. In r²SCAN it has a gap, so only thermal carriers conduct, and their number is very unsure, as these functionals usually underestimate gaps. The work function is then counted from within that gap.", "r²SCAN": 2.6, "PBEsol": 2.84, "RPBE": 2.21}], "agreement": {"margin": 0.03, "all methods": {"on_each_member's_sign": {"agree": 2, "disagree": 0}, "on_each_pair's_order": {"agree": 0, "disagree": 0, "too_close_to_tell": 1}}, "PBEsol against r²SCAN": {"on_each_member's_sign": {"agree": 2, "disagree": 0}, "on_each_pair's_order": {"agree": 0, "disagree": 0, "too_close_to_tell": 1}, "mean_difference": 0.255, "mean_absolute_difference_as_percent_of_the_mean_size": 9.8, "mean_absolute_difference_in_changes_between_members_as_percent_of_their_mean_size": null}, "RPBE against r²SCAN": {"on_each_member's_sign": {"agree": 2, "disagree": 0}, "on_each_pair's_order": {"agree": 0, "disagree": 0, "too_close_to_tell": 1}, "mean_difference": -0.39, "mean_absolute_difference_as_percent_of_the_mean_size": 14.9, "mean_absolute_difference_in_changes_between_members_as_percent_of_their_mean_size": null}}}]}